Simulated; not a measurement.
{"property": "nucleation of a metal on a surface: a small cluster, flat against heaped", "metal": "Ru", "atoms": 3, "substrate": "bare cubic TaN(100), distorted", "series": ["Ru clusters on bare cubic TaN(100), distorted, by the number of atoms", "Clusters of 3 atoms on bare cubic TaN(100), distorted, by the metal", "Clusters of 3 Ru atoms, by the substrate"], "slab": "The slab was cut from the bulk crystal, with 3 atomic layers. The lowest is held at the bulk's places. Its cell has 96 atoms. Real cubic TaN has vacancies. This perfect, thin slab distorts, which in r²SCAN+rVV10 lifts one top N in four and lowers the energy by about 0.17 eV for each top Ta. That pattern is this cell's, not a measured one, and another functional or an adsorbate can change it. ", "method": "Plane-wave PAW DFT, with a dipole correction, a 3×3 k-mesh and 0.15 eV of Gaussian smearing, from which the energies are extrapolated to none. PBEsol (cutoff 510 eV) chose the structures. r²SCAN+rVV10 (510 eV) and RPBE (510 eV) relaxed those again wherever they give a value, with no wider search. All are on r²SCAN+rVV10's lattice. In the DFT code each final energy had a search for lower electronic states with collinear spins, which doesn't try every magnetic order. There is no spin–orbit, zero-point or thermal term, and no vibrations were calculated. The free atom is in each method's lowest state, which needn't be the real atom's.", "search": "The learned potentials PET-MAD-S v1.6.0 and PET-OMat-S v1.0.0 (with D3) and a third one relaxed 370 random, grown and altered starts, and any that split or came within 4.3 Å of its periodic image was dropped. PBEsol at 450 eV on a 2×2 k-mesh shifted off Γ began to relax 16 of their low structures, and went on with 7, of which 3 had the full settings. A potential also chose some of the relaxations' steps, but every structure here ends on DFT's own forces (at most 0.06 eV/Å, or 0.08 in the other relaxed methods).", "definitions": "A cluster is heaped if an atom sits on top of others, or stands over 1.2 Å above one and clearly further from the slab, so an upright one counts. Any other is called flat, and can be tilted, puckered or even three-dimensional. Either may be a saddle. One under which a bond of the slab has parted counts apart, as reacted. Reactions, alloying and defects weren't searched for. But for their difference, the energies are of the lower of flat and heaped, and a positive binding is a gain.", "known_errors": "This method missed our own marks against measurements. In r²SCAN+rVV10, dimers' binding on metals had a median error of 47% (0.09 eV; always guessing the measured median gives 34%), too strong in 6 of 14, with the right sign in 10 of 11 changes over 0.1 eV. Lone atoms' binding, nearly all on metals, had a median error of 26% (0.53 eV; always guessing the measured median gives 15%), too strong in 21 of 26, with the right sign in 48 of 62 changes over 0.1 eV. Whether the flat cluster of six is the lower gave the observed wetting in 50 of 59 pairs, and wrongly said 'wets' in 9 and 'does not wet' in 0, while guessing that metals alone are wetted gets 50. No nitride, silica or passivated face was among these. A search of twice the effort from another seed, on 25 random pairs of this sort, ended over 0.1 eV lower for 8 of 129 structures and as much higher for 1 (by at most 1.2 eV, or 11% of that one's binding against free atoms). It found 6 forms that the first hadn't, and missed 3. With a denser mesh (and a metal one layer thicker) or a wider sheet, the binding per atom of 12 clusters of four against free atoms moved by at most 0.09 eV (2%). Heaped less flat moved by at most 0.11 eV (10% of its mean size), but for one case whose new search missed the lowest heap, by 2.0 eV.", "doubts": ["Some of these results are doubtful; see the notes after them."], "energies_eV": {"heaped less flat, for the whole cluster (positive if flat is lower)": {"PBEsol": 1.35}, "binding per atom, against lone adatoms": {"PBEsol": 0.52, "r²SCAN+rVV10": 0.43}, "binding of the last atom, against a lone adatom": {"PBEsol": 0.91}, "energy per atom over the bulk metal": {"PBEsol": 1.83, "r²SCAN+rVV10": 1.76}, "binding per atom, against free atoms": {"PBEsol": 5.94, "r²SCAN+rVV10": 4.91}}, "agreement_on_the_sign": {"binding per atom, against lone adatoms": "all 2 methods agree"}, "changes_of_form": ["In RPBE the flat cluster pulled atoms of this thin slab's middle layer off the held one, so its energy there isn't used.", "In r²SCAN+rVV10 the heaped cluster pulled atoms of this thin slab's middle layer off the held one, so its energy there isn't used."], "structures_in_PBEsol": {"surface_cell_ang": [[12.41, 0.0], [0.0, 12.41]], "flat": {"shape": "a line", "raised_atoms": 0, "distances_between_neighbours_ang": [2.59, 2.6], "each_atom's_nearest_in_the_slab_ang": ["N 1.97", "N 1.91", "N 1.93"], "heights_over_the_clean_slab's_highest_atom_but_H_ang": [1.46, 1.45, 1.44], "largest_move_of_a_slab_atom_but_H_ang": 0.44, "bader_charge_e": -0.94, "atoms'_Hirshfeld_moments_muB": [0.0, 0.0, 0.0], "moment_of_the_cell_muB": 0.0, "work_function_eV": 3.71, "binding_within_the_cluster_lifted_off_and_frozen_eV": 5.33, "binding_of_that_frozen_cluster_to_the_slab_eV": 12.49, "distance_to_its_periodic_image_ang": 7.2, "atoms_from_its_middle_ang": ["Ru -2.60 0.00 0.01", "Ru 0.00 0.00 0.00", "Ru 2.60 0.00 -0.01"], "nearest_slab_atoms_ang": ["N -0.10 0.00 -1.91", "N 3.03 0.00 -1.90", "N -3.40 0.00 -1.79", "Ta -1.63 1.63 -1.68", "Ta -1.63 -1.63 -1.68", "Ta 1.41 -1.66 -1.63", "Ta 1.41 1.66 -1.63", "Ta 4.59 1.60 -1.82", "Ta 4.59 -1.60 -1.82", "Ta -4.91 1.58 -1.83", "Ta -4.91 -1.58 -1.83"]}, "heaped": {"shape": "planar", "raised_atoms": 1, "distances_between_neighbours_ang": [2.32, 2.32, 2.65], "each_atom's_nearest_in_the_slab_ang": ["Ta 3.91", "N 1.99", "N 1.99"], "heights_over_the_clean_slab's_highest_atom_but_H_ang": [3.39, 1.48, 1.49], "largest_move_of_a_slab_atom_but_H_ang": 0.49, "bader_charge_e": -0.8, "atoms'_Hirshfeld_moments_muB": [1.4, 0.1, 0.1], "moment_of_the_cell_muB": 1.4, "work_function_eV": 3.79, "binding_within_the_cluster_lifted_off_and_frozen_eV": 8.62, "binding_of_that_frozen_cluster_to_the_slab_eV": 7.85, "distance_to_its_periodic_image_ang": 9.8, "atoms_from_its_middle_ang": ["Ru 0.00 -0.01 1.27", "Ru -1.32 0.00 -0.64", "Ru 1.33 0.00 -0.63"], "nearest_slab_atoms_ang": ["N 1.56 0.00 -2.61", "N -1.59 0.00 -2.61", "Ta 0.01 -1.63 -2.28", "Ta 0.01 1.64 -2.28", "Ta 3.07 -1.57 -2.42", "Ta 3.07 1.58 -2.42", "Ta -3.15 -1.55 -2.43", "Ta -3.15 1.56 -2.43"]}}, "lone_adatom": {"binding_against_the_free_atom_eV": {"PBEsol": 5.42, "r²SCAN+rVV10": 4.48, "RPBE": 3.95}, "in_PBEsol": {"each_atom's_nearest_in_the_slab_ang": ["N 1.94"], "heights_over_the_clean_slab's_highest_atom_but_H_ang": [1.36], "largest_move_of_a_slab_atom_but_H_ang": 0.31, "bader_charge_e": -0.41, "atoms'_Hirshfeld_moments_muB": [0.0], "moment_of_the_cell_muB": 0.0, "work_function_eV": 3.42}}, "free_atom's_unpaired_electrons": {"PBEsol": 4.0, "r²SCAN+rVV10": 4.0, "RPBE": 4.0}, "bulk_metal_cohesive_energy_eV": {"PBEsol": 7.77, "r²SCAN+rVV10": 6.67, "RPBE": 5.98}, "clean_slab_in_PBEsol": {"work_function_eV": 3.39}, "other_runs": "Those of the lone adatom, the clean slab and the other references are in this pair's record of two atoms, and each smaller cluster's in its own.", "notes_on_the_results": {"doubts": ["With 1 Ru a reacted structure lies lower in PBEsol, so the intact ones that the energies use are only metastable.", "The clean slab is magnetic in r²SCAN+rVV10, which may be an artefact, and the energies there include whatever of that magnetism the metal quenches."]}, "run_times": ["relaxations with a learned potential, and not DFT, 3 runs (99 atoms): 2 to 25 s each on one shared H100.", "search for a cluster's structures on the learned potential PET-MAD-S v1.6.0 (99 atoms): 383 s on 8 vCPUs (AMD EPYC).", "search for a cluster's structures on the learned potential PET-OMat-S v1.0.0 (99 atoms): 379 s on 8 vCPUs (Intel Xeon).", "PBEsol points of a first look at a cluster, in the DFT code, 5 runs (99 atoms): 166 to 229 s each on 16 vCPUs (AMD EPYC).", "PBEsol points of a first look at a cluster (first steps chosen on PET-MAD-S v1.6.0, corrected to them), in the DFT code, 7 runs (99 atoms): 144 to 242 s each on 16 vCPUs (AMD EPYC).", "PBEsol points of a first look at a cluster (first steps chosen on PET-OMat-S v1.0.0, corrected to them), in the DFT code, 4 runs (99 atoms): 154 to 218 s each on 16 vCPUs (AMD EPYC).", "PBEsol points that relax a cluster (first steps chosen on PET-OMat-S v1.0.0, corrected to them), in the DFT code, 2 runs (99 atoms): 75 to 218 s each on 8 vCPUs (AMD EPYC).", "PBEsol points that relax a cluster, in the DFT code (99 atoms): 279 s on 8 vCPUs (AMD EPYC).", "PBEsol points that relax a cluster (first steps chosen on PET-MAD-S v1.6.0, corrected to them), in the DFT code, 4 runs (99 atoms): 244 to 877 s each on 16 vCPUs (AMD EPYC).", "PBEsol points that relax a cluster, with the search for lower states, in the DFT code (99 atoms): 541 s on 32 vCPUs (AMD EPYC).", "PBEsol points that relax a cluster, with the search for lower states (first steps chosen on PET-OMat-S v1.0.0, corrected to them), in the DFT code (99 atoms): 530 s on 32 vCPUs (AMD EPYC).", "PBEsol points that relax a cluster, with the search for lower states (first steps chosen on PET-MAD-S v1.6.0, corrected to them), in the DFT code (99 atoms): 579 s on 32 vCPUs (AMD EPYC).", "r²SCAN+rVV10 points that relax a cluster, with the search for lower states, in the DFT code (99 atoms): 3,867 s on 32 vCPUs (AMD EPYC).", "RPBE points that relax a cluster, with the search for lower states, in the DFT code, 2 runs (99 atoms): 684 to 1,784 s each on 32 vCPUs (AMD EPYC).", "PBEsol single points of a cluster lifted off its slab, with the search for lower states, in the DFT code, 2 runs (3 atoms): 39 to 93 s each on 8 vCPUs (AMD EPYC).", "r²SCAN+rVV10 points that relax a cluster, with the search for lower states (first steps chosen on PET-MAD-S v1.6.0, corrected to them), in the DFT code (99 atoms): 3,151 s on 32 vCPUs (AMD EPYC).", "RPBE points that relax a cluster, with the search for lower states (first steps chosen on PET-MAD-S v1.6.0, corrected to them), in the DFT code (99 atoms): 1,635 s on 32 vCPUs (AMD EPYC)."]}